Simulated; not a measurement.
{"material": "Cmcm LaRh(010) on P2₁/c ZrO₂(111)", "family": "metals on semiconductors and insulators", "design": {"substrate": "ZrO2", "film": "LaRh", "fit": 1}, "method": "One abrupt interface between two stoichiometric slabs in vacuum, at 0 K, with the film strained to the substrate. Indices are on the axes of each space group's standard setting. Each crystal was relaxed beforehand in r²SCAN+rVV10 in VASP. The learned potential PET-MAD ranked its faces and endings, and with D3 chose the arrangement, and but for magnetic metals and some other magnets set the film's thinning and inner displacements and each slab's far face, which DFT holds as they are. r²SCAN+rVV10 in our DFT code (PAW, 480 eV, dipole correction) relaxed up to 6 Å on each side of the interface, and the same atoms of each slab alone, for up to three pairs of endings. The values are those of the pair with the highest work of separation less the cost of its two cuts, which is the potential's less what the bare slabs gain in DFT. Band edges are those of the unstrained bulk crystals in HSE06, plus any spin–orbit shift from r²SCAN in VASP, lined up by the atoms' potentials in each slab's middle, and followed to the interface along any field there.", "check_against_measurements": {"summary": "The barriers were compared with published measurements on 249 pairs, whatever face was measured and with a pair's two barriers related by its measured gap, and were 0.45 eV off for electrons and 0.53 for holes (root mean square), with the largest misses on wide gaps. Their differences between two substrates under one metal beat predicting none, though for electrons only narrowly without the gaps of over 5 eV, but those between two metals on one substrate didn't: they were 0.44 eV off against 0.38, though 70% of those measured at 0.2 eV or more had the right sign. The works were compared with those of 62 pairs, mostly from liquid drops on ceramics or glass and then raised by 28% (the median by which the solid metals' calculated surface energies exceed their liquids' measured surface tensions), and were 0.76 J/m² too high on average, most of all on nitrides, SiC and diamond, and their differences were worse than predicting none (1.04 against 0.54 J/m²). The dipole is unchecked. Where two metals' barriers were calculated to differ by 0.65 eV or more, the measured difference was typically a third of that, so a ranking of metals is the calculation's, and may not hold in real contacts. The 25 electron barriers that were calculated at 0.6 eV or less, with 1.5 eV or more for holes, were 0.5 eV too low on average. About a fifth of the library was added after this comparison: most of its magnets, ordered alloys and semimetals, every crystal of over 24 atoms, and those with Pr, Nd or a noble gas. Eleven electron barriers with those metals, seven of them Cr's, were then 0.77 eV off, or 0.43 without Cr on BN, which was 2.2 eV too low. Three more were stopped unfinished.", "properties": {"electron barrier": {"bar": "missed, with an error in a change of substrate of 0.63 eV, against a bar of 0.40 and 1.31 for predicting no change", "least_change_taken_as_resolved": "0.65 eV"}, "hole barrier": {"bar": "missed, with an error in a change of substrate of 0.80 eV, against a bar of 0.40 and 1.71 for predicting no change", "least_change_taken_as_resolved": "0.8 eV"}}, "failed": {"a barrier's change between two metals on one substrate": "an error of 0.44 eV, against a bar of 0.40 and 0.38 for predicting no change", "work of separation": "an error in a change of 1.04 J/m², against a bar of 0.45 and 0.54 for predicting no change"}}, "known_limit": "Against measurements of liquid metals on crystals with a gap, this method's works of separation did worse than predicting no change. They are those of ideal, clean faces, and can be many times the measured ones, above all on diamond, SiC and nitrides.", "warnings": ["Nothing tests how far the two crystals would react in time, or whether this interface could be grown. Other faces, endings or oxygen contents can give very different values."], "substrate": {"formula": "ZrO2", "space_group": "P2_1/c", "lattice_lengths_A": [5.141, 5.22, 5.318], "face": "(111)", "cells_in_the_ending": 1, "outer_planes_before_relaxing": "O₂, O₂ at 0.6 Å, Zr₃ at 1.1 Å, Zr at 1.4 Å", "on_the_relaxed_bare_face": "each element's outermost atom lies at a depth of 0.0 Å for O and 0.9 Å for Zr", "hse06_gap_eV": 5.2, "r2scan_rvv10_gap_without_spin_orbit_coupling_eV": 4.13, "spin_orbit_coupling_included": true, "bare_ionisation_energy_eV": 7.91, "bare_electron_affinity_eV": 2.71}, "film": {"formula": "LaRh", "space_group": "Cmcm", "lattice_lengths_A": [3.966, 11.513, 4.098], "face": "(010)", "cells_in_the_ending": 1, "outer_planes_before_relaxing": "La, Rh at 0.6 Å, Rh at 2.6 Å", "on_the_relaxed_bare_face": "each element's outermost atom lies at a depth of 0.0 Å for La and 0.6 Å for Rh", "note": "The lattice lengths are the unstrained crystal's, and the bare levels the strained film's.", "bare_work_function_eV": 2.81}, "fit": "6 cells of LaRh(010) on 2 of ZrO₂(111), with [100] along [10-1], in 99.2 Å² and 216 atoms; the film is strained by +1.9% and −0.1% in the plane and −1.3% along its normal", "values": {"electron_barrier_eV": 0.95, "hole_barrier_eV": 4.25, "work_of_separation_J_per_m2": 1.12, "shortest_distance_across_A": 2.34, "interface_dipole_eV": -0.84}, "standard_errors": {}, "definitions": {"electron_barrier_eV": "The substrate's conduction edge less the Fermi level.", "hole_barrier_eV": "The Fermi level less the substrate's valence edge.", "work_of_separation_J_per_m2": "The energy to part the interface into two relaxed slabs, with the film still strained.", "shortest_distance_across_A": "The shortest distance between an atom of the substrate and one of the film.", "interface_dipole_eV": "How far joining raises the film's levels against the substrate's, from where a common vacuum level puts them."}, "search": ["the learned potential PET-MAD, with D3's dispersion, relaxed 32 placings, and has a work of separation of 1.34 J/m² for this one", "ZrO₂ ends, before relaxing and in one cell of its face, in O₂, O₂ at 0.6 Å, Zr₃ at 1.1 Å, Zr at 1.4 Å", "LaRh ends, before relaxing and in one cell of its face, in La, Rh at 0.6 Å, Rh at 2.6 Å"], "other_endings": [], "bonding": "shortest distance across 2.34 Å (La–O, the film's atom first); contacts within 1.17 times their covalent radii and 0.7 Å of both atoms' shortest: La–O 8.1 per nm² at 2.34–3.06 Å, Rh–Zr 1.0 per nm² at 2.66 Å", "structure": {"cell_A": [[4.211, 6.769, 0.0], [-10.443, 6.769, 0.0], [0.0, 0.0, 43.2]], "symbols": "O O O O Zr Zr Zr Zr O O O O O O O O Zr Zr Zr Zr O O O O O O O O Zr Zr Zr Zr O O O O O O O O Zr Zr Zr Zr O O O O O O O O Zr Zr Zr Zr O O O O O O O O Zr Zr Zr Zr O O O O O O O O Zr Zr Zr Zr O O O O O O O O Zr Zr Zr Zr O O O O O O O O Zr Zr Zr Zr O O O O O O O O Zr Zr Zr Zr O O O O O O O O Zr Zr Zr Zr O O O O O O O O Zr Zr Zr Zr O O O O O O O O Zr Zr Zr Zr O O O O O O O O Zr Zr Zr Zr O O O O La Rh Rh La La Rh Rh La La Rh Rh La La Rh Rh La La Rh Rh La La Rh Rh La La Rh Rh La La Rh Rh La La Rh Rh La La Rh Rh La La Rh Rh La La Rh Rh La", "substrate_atoms": 168, "positions_from_the_learned_potential_A": [[-4.32, 8.19, 6.67], [-7.26, 8.88, 6.93], [-2.03, 6.33, 6.98], [1.49, 5.47, 7.18], [3.32, 6.47, 7.61], [-7.61, 6.9, 7.67], [-5.36, 9.42, 7.86], [1.76, 3.42, 7.94], [-6.76, 11.07, 8.27], [-0.31, 3.42, 8.32], [-5.66, 7.64, 8.79], [-8.63, 8.32, 8.93], [-0.54, 5.91, 9.46], [3.84, 6.56, 9.66], [1.68, 4.11, 9.88], [-5.33, 9.89, 10.08], [-0.35, 4.11, 10.4], [-6.85, 11.35, 10.51], [-8.92, 7.32, 10.68], [-5.02, 7.77, 10.79], [-0.0, 2.0, 11.12], [-7.02, 7.74, 11.32], [-1.9, 5.33, 11.52], [2.57, 6.01, 11.78], [-7.33, 10.33, 12.24], [0.25, 4.26, 12.5], [-5.08, 8.65, 12.74], [-8.98, 7.6, 12.91], [-7.07, 8.57, 13.28], [-0.05, 2.28, 13.36], [2.12, 5.0, 13.52], [-1.3, 5.48, 13.59], [0.6, 6.45, 13.96], [-6.41, 12.17, 14.14], [1.82, 3.02, 14.37], [-1.04, 3.73, 14.63], [-0.5, 1.24, 15.08], [-6.47, 8.72, 15.34], [-1.36, 6.34, 15.58], [2.07, 5.28, 15.75], [-6.47, 13.03, 16.12], [0.55, 6.74, 16.2], [-4.6, 9.45, 16.36], [-8.03, 9.93, 16.43], [-6.12, 10.91, 16.8], [0.43, 3.08, 16.98], [-4.91, 7.48, 17.21], [-7.77, 8.18, 17.47], [0.11, 5.7, 17.92], [-2.76, 6.4, 18.18], [2.35, 4.03, 18.42], [-4.66, 9.74, 18.59], [0.37, 3.95, 18.96], [-6.17, 11.2, 19.04], [-8.21, 7.14, 19.2], [-4.31, 7.62, 19.27], [0.72, 1.83, 19.64], [-6.3, 7.54, 19.82], [-1.19, 5.16, 20.05], [3.28, 5.87, 20.31], [-6.61, 10.18, 20.83], [0.98, 4.09, 21.06], [-4.37, 8.45, 21.28], [-8.27, 7.43, 21.49], [-6.36, 8.42, 21.8], [0.67, 2.11, 21.86], [2.84, 4.84, 22.05], [-0.58, 5.31, 22.07], [1.29, 6.3, 22.48], [-5.72, 12.07, 22.76], [-7.9, 9.66, 23.0], [-0.42, 3.52, 23.08], [0.31, 1.11, 23.68], [-5.66, 8.51, 23.83], [-0.62, 6.02, 24.22], [2.72, 5.18, 24.37], [-2.66, 6.01, 24.52], [1.25, 6.72, 24.61], [-0.79, 2.56, 24.81], [-7.37, 9.85, 25.08], [-5.42, 10.71, 25.4], [0.97, 3.13, 25.61], [-4.07, 7.15, 25.67], [-7.04, 8.04, 25.88], [-1.21, 1.42, 6.67], [0.07, 8.88, 6.93], [-9.36, 6.33, 6.98], [-5.83, 5.47, 7.18], [-4.01, 6.47, 7.61], [-0.28, 6.9, 7.67], [-2.24, 2.65, 7.86], [-1.36, 10.19, 7.94], [-3.65, 4.3, 8.27], [-3.43, 10.19, 8.32], [1.67, 7.64, 8.79], [-1.3, 8.32, 8.93], [-7.87, 5.91, 9.46], [-3.48, 6.56, 9.66], [-5.65, 4.11, 9.88], [-2.21, 3.12, 10.08], [-3.47, 10.88, 10.4], [-3.73, 4.58, 10.51], [-1.59, 7.32, 10.68], [2.31, 7.77, 10.79], [-3.12, 8.77, 11.12], [0.31, 7.74, 11.32], [-5.02, 12.1, 11.52], [-4.76, 6.01, 11.78], [-4.21, 3.56, 12.24], [-2.87, 11.03, 12.5], [-1.97, 1.88, 12.74], [-1.65, 7.6, 12.91], [0.25, 8.57, 13.28], [-3.17, 9.05, 13.36], [-5.21, 5.0, 13.52], [-4.42, 12.25, 13.59], [-6.72, 6.45, 13.96], [-3.29, 5.4, 14.14], [-1.3, 9.79, 14.37], [-4.16, 10.49, 14.63], [-3.61, 8.01, 15.08], [0.85, 8.72, 15.34], [-8.69, 6.34, 15.58], [-5.26, 5.28, 15.75], [-3.35, 6.26, 16.12], [-6.78, 6.74, 16.2], [-1.49, 2.68, 16.36], [-0.7, 9.93, 16.43], [-3.0, 4.14, 16.8], [-2.69, 9.85, 16.98], [2.42, 7.48, 17.21], [-0.44, 8.18, 17.47], [-7.22, 5.7, 17.92], [-5.87, 13.17, 18.18], [-4.97, 4.03, 18.42], [-1.54, 2.97, 18.59], [-2.75, 10.72, 18.96], [-3.06, 4.43, 19.04], [-0.88, 7.14, 19.2], [-1.19, 0.85, 19.27], [-2.4, 8.6, 19.64], [1.03, 7.54, 19.82], [-4.3, 11.93, 20.05], [-4.05, 5.87, 20.31], [-3.51, 3.41, 20.78], [-2.17, 10.86, 21.06], [-1.24, 1.67, 21.28], [-0.95, 7.41, 21.45], [0.96, 8.42, 21.71], [-2.47, 8.88, 21.85], [-4.55, 4.84, 21.98], [-7.95, 5.29, 22.15], [-6.08, 6.29, 22.5], [-2.6, 5.26, 22.63], [-0.6, 9.61, 22.85], [-3.47, 10.29, 23.17], [-2.79, 7.85, 23.61], [-2.65, 1.8, 23.76], [-7.95, 6.03, 24.31], [-4.64, 5.07, 24.24], [-5.8, 12.88, 24.73], [-6.03, 6.67, 24.66], [-3.81, 9.21, 24.9], [-4.22, 2.99, 24.81], [-2.43, 3.99, 25.32], [-1.94, 9.69, 25.6], [3.06, 7.39, 25.66], [0.31, 8.06, 25.94], [-6.04, 5.06, 36.53], [-3.25, 5.63, 35.96], [-2.87, 10.15, 33.99], [-4.3, 3.94, 33.47], [-2.88, 10.17, 31.02], [-4.31, 3.85, 30.48], [-5.88, 5.14, 28.55], [-3.4, 5.64, 27.96], [-2.56, 2.8, 36.53], [0.23, 3.37, 35.96], [0.61, 7.89, 33.99], [-0.82, 1.68, 33.47], [0.58, 7.9, 31.01], [-0.61, 1.61, 30.5], [-2.33, 2.88, 28.75], [0.51, 3.44, 28.01], [-9.52, 7.32, 36.53], [-6.73, 7.88, 35.96], [-6.35, 12.41, 33.99], [-7.78, 6.2, 33.47], [-6.35, 12.39, 31.04], [-7.71, 6.15, 30.54], [-9.51, 6.96, 28.53], [-6.75, 7.87, 28.16], [-3.93, 8.44, 36.53], [-1.14, 9.01, 35.96], [-4.98, 6.77, 33.99], [-2.19, 7.33, 33.47], [-4.97, 6.74, 31.08], [-2.3, 7.38, 30.49], [-3.95, 8.74, 28.65], [-1.22, 8.87, 27.88], [-0.45, 6.19, 36.53], [2.34, 6.76, 35.96], [-1.5, 4.51, 33.99], [1.29, 5.07, 33.47], [-1.51, 4.51, 31.0], [1.25, 5.21, 30.46], [-0.8, 6.04, 28.55], [2.38, 6.98, 27.97], [-7.42, 10.7, 36.53], [-4.62, 11.27, 35.96], [-8.46, 9.02, 33.99], [-5.67, 9.58, 33.47], [-8.47, 9.03, 31.09], [-5.78, 9.65, 30.56], [-7.43, 10.8, 28.49], [-4.66, 11.22, 27.87]], "relaxed_positions_A": [[-4.32, 8.19, 6.67], [-7.26, 8.88, 6.93], [-2.03, 6.33, 6.98], [1.49, 5.47, 7.18], [3.32, 6.47, 7.61], [-7.61, 6.9, 7.67], [-5.36, 9.42, 7.86], [1.76, 3.42, 7.94], [-6.76, 11.07, 8.27], [-0.31, 3.42, 8.32], [-5.66, 7.64, 8.79], [-8.63, 8.32, 8.93], [-0.54, 5.91, 9.46], [3.84, 6.56, 9.66], [1.68, 4.11, 9.88], [-5.33, 9.89, 10.08], [-0.35, 4.11, 10.4], [-6.85, 11.35, 10.51], [-8.92, 7.32, 10.68], [-5.02, 7.77, 10.79], [-0.0, 2.0, 11.12], [-7.02, 7.74, 11.32], [-1.9, 5.33, 11.52], [2.57, 6.01, 11.78], [-7.33, 10.33, 12.24], [0.25, 4.26, 12.5], [-5.08, 8.65, 12.74], [-8.98, 7.6, 12.91], [-7.07, 8.57, 13.28], [-0.05, 2.28, 13.36], [2.12, 5.0, 13.52], [-1.3, 5.48, 13.59], [0.6, 6.45, 13.96], [-6.41, 12.17, 14.14], [1.82, 3.02, 14.37], [-1.04, 3.73, 14.63], [-0.5, 1.24, 15.08], [-6.47, 8.72, 15.34], [-1.36, 6.34, 15.58], [2.07, 5.28, 15.75], [-6.47, 13.03, 16.12], [0.55, 6.74, 16.2], [-4.6, 9.45, 16.36], [-8.03, 9.93, 16.43], [-6.12, 10.91, 16.8], [0.43, 3.08, 16.98], [-4.91, 7.48, 17.21], [-7.77, 8.18, 17.47], [0.11, 5.7, 17.92], [-2.76, 6.4, 18.18], [2.35, 4.03, 18.42], [-4.66, 9.74, 18.59], [0.37, 3.95, 18.96], [-6.17, 11.2, 19.04], [-8.21, 7.14, 19.2], [-4.31, 7.62, 19.27], [0.72, 1.83, 19.64], [-6.3, 7.54, 19.82], [-1.19, 5.16, 20.05], [3.28, 5.87, 20.31], [-6.54, 10.19, 20.79], [0.97, 4.11, 21.01], [-4.36, 8.48, 21.24], [-8.28, 7.4, 21.44], [-6.37, 8.42, 21.83], [0.71, 2.12, 21.88], [2.85, 4.77, 22.08], [-0.56, 5.31, 22.09], [1.32, 6.28, 22.5], [-5.73, 12.07, 22.76], [-7.9, 9.62, 22.83], [-0.39, 3.54, 23.08], [0.29, 1.13, 23.65], [-5.5, 8.43, 23.74], [-0.63, 6.04, 24.18], [2.72, 5.13, 24.42], [-2.67, 6.01, 24.52], [1.24, 6.7, 24.66], [-0.82, 2.56, 24.8], [-7.5, 10.13, 25.7], [-5.36, 10.8, 25.48], [0.82, 3.18, 25.73], [-4.04, 7.14, 25.69], [-6.92, 8.19, 25.89], [-1.21, 1.42, 6.67], [0.07, 8.88, 6.93], [-9.36, 6.33, 6.98], [-5.83, 5.47, 7.18], [-4.01, 6.47, 7.61], [-0.28, 6.9, 7.67], [-2.24, 2.65, 7.86], [-1.36, 10.19, 7.94], [-3.65, 4.3, 8.27], [-3.43, 10.19, 8.32], [1.67, 7.64, 8.79], [-1.3, 8.32, 8.93], [-7.87, 5.91, 9.46], [-3.48, 6.56, 9.66], [-5.65, 4.11, 9.88], [-2.21, 3.12, 10.08], [-3.47, 10.88, 10.4], [-3.73, 4.58, 10.51], [-1.59, 7.32, 10.68], [2.31, 7.77, 10.79], [-3.12, 8.77, 11.12], [0.31, 7.74, 11.32], [-5.02, 12.1, 11.52], [-4.76, 6.01, 11.78], [-4.21, 3.56, 12.24], [-2.87, 11.03, 12.5], [-1.97, 1.88, 12.74], [-1.65, 7.6, 12.91], [0.25, 8.57, 13.28], [-3.17, 9.05, 13.36], [-5.21, 5.0, 13.52], [-4.42, 12.25, 13.59], [-6.72, 6.45, 13.96], [-3.29, 5.4, 14.14], [-1.3, 9.79, 14.37], [-4.16, 10.49, 14.63], [-3.61, 8.01, 15.08], [0.85, 8.72, 15.34], [-8.69, 6.34, 15.58], [-5.26, 5.28, 15.75], [-3.35, 6.26, 16.12], [-6.78, 6.74, 16.2], [-1.49, 2.68, 16.36], [-0.7, 9.93, 16.43], [-3.0, 4.14, 16.8], [-2.69, 9.85, 16.98], [2.42, 7.48, 17.21], [-0.44, 8.18, 17.47], [-7.22, 5.7, 17.92], [-5.87, 13.17, 18.18], [-4.97, 4.03, 18.42], [-1.54, 2.97, 18.59], [-2.75, 10.72, 18.96], [-3.06, 4.43, 19.04], [-0.88, 7.14, 19.2], [-1.19, 0.85, 19.27], [-2.4, 8.6, 19.64], [1.03, 7.54, 19.82], [-4.3, 11.93, 20.05], [-4.05, 5.87, 20.31], [-3.52, 3.4, 20.74], [-2.17, 10.86, 21.03], [-1.24, 1.71, 21.25], [-0.93, 7.41, 21.43], [0.98, 8.42, 21.73], [-2.48, 8.88, 21.87], [-4.56, 4.84, 22.0], [-7.95, 5.3, 22.16], [-6.09, 6.27, 22.47], [-2.61, 5.27, 22.6], [-0.58, 9.62, 22.84], [-3.45, 10.31, 23.18], [-2.75, 7.86, 23.61], [-2.67, 1.79, 23.76], [-7.96, 6.12, 24.26], [-4.63, 5.1, 24.21], [-5.78, 12.88, 24.7], [-6.03, 6.72, 24.68], [-3.84, 9.21, 24.92], [-4.24, 2.99, 24.83], [-2.44, 3.99, 25.31], [-1.95, 9.67, 25.6], [3.08, 7.39, 25.67], [0.32, 8.07, 25.93], [-6.11, 5.08, 36.75], [-3.32, 5.65, 36.17], [-2.94, 10.17, 34.21], [-4.37, 3.96, 33.69], [-2.92, 10.19, 31.17], [-4.37, 3.9, 30.55], [-5.92, 5.2, 28.62], [-3.45, 5.76, 27.95], [-2.63, 2.83, 36.75], [0.16, 3.39, 36.17], [0.54, 7.92, 34.21], [-0.89, 1.71, 33.69], [0.52, 7.91, 31.16], [-0.76, 1.71, 30.64], [-2.52, 2.86, 28.79], [0.22, 3.53, 28.08], [-9.59, 7.34, 36.75], [-6.8, 7.91, 36.17], [-6.42, 12.43, 34.21], [-7.85, 6.22, 33.69], [-6.43, 12.4, 31.14], [-7.77, 6.12, 30.66], [-9.58, 7.09, 28.73], [-6.8, 7.81, 28.2], [-4.0, 8.47, 36.75], [-1.21, 9.03, 36.17], [-5.05, 6.79, 34.21], [-2.26, 7.35, 33.69], [-5.02, 6.79, 31.22], [-2.37, 7.35, 30.61], [-3.95, 8.76, 28.74], [-1.25, 8.89, 27.9], [-0.52, 6.21, 36.75], [2.27, 6.78, 36.17], [-1.57, 4.53, 34.21], [1.22, 5.09, 33.69], [-1.59, 4.53, 31.17], [1.25, 5.18, 30.49], [-0.76, 6.16, 28.68], [2.33, 7.06, 28.0], [-7.48, 10.72, 36.75], [-4.69, 11.29, 36.17], [-8.53, 9.04, 34.21], [-5.74, 9.6, 33.69], [-8.54, 9.05, 31.19], [-5.88, 9.69, 30.54], [-7.5, 10.76, 28.29], [-4.65, 11.25, 27.91]], "largest_force_eV_per_A": 0.078}, "run_times": ["structure search with the learned potential PET-MAD and D3 (216 atoms): 782 s on 16 vCPUs (AMD EPYC).", "r²SCAN+rVV10 potentials and edges of a bulk crystal in our DFT code (12 atoms): 6 s on 16 vCPUs (AMD EPYC).", "HSE06 band edges of a bulk crystal in our DFT code (12 atoms): 7 s on 16 vCPUs (AMD EPYC).", "r²SCAN+rVV10 relaxation of a slab in our DFT code, 2 runs (168 to 216 atoms): 252 to 1,110 s each on 16 vCPUs (Intel Xeon).", "r²SCAN+rVV10 single point of a slab in our DFT code (216 atoms): 259 s on 60 vCPUs (AMD EPYC).", "r²SCAN+rVV10 single point of a slab in our DFT code (168 atoms): 452 s on 16 vCPUs (Intel Xeon).", "r²SCAN+rVV10 relaxation of a slab in our DFT code (48 atoms): 479 s on 16 vCPUs (Intel Xeon).", "r²SCAN+rVV10 single point of a slab in our DFT code (48 atoms): 455 s on 16 vCPUs (Intel Xeon)."]}